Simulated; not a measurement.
{"material": "Fm-3m Rb₂Te(110) on Fm-3m RbBr(110)", "family": "junctions of semiconductors and insulators", "design": {"substrate": "RbBr", "film": "Rb2Te", "fit": 1}, "method": "One abrupt interface between two stoichiometric slabs in vacuum, at 0 K, with the film strained to the substrate. Indices are on the axes of each space group's standard setting. Each crystal was relaxed beforehand in r²SCAN+rVV10 in VASP. The learned potential PET-MAD ranked its faces and endings, and with D3 chose the arrangement, and but for magnetic metals and some other magnets set the film's thinning and inner displacements and each slab's far face, which DFT holds as they are. r²SCAN+rVV10 in our DFT code (PAW, 480 eV, dipole correction) relaxed up to 6 Å on each side of the interface, and the same atoms of each slab alone, for up to three pairs of endings. The values are those of the pair with the highest work of separation less the cost of its two cuts, which is the potential's less what the bare slabs gain in DFT. Band edges are those of the unstrained bulk crystals in HSE06, plus any spin–orbit shift from r²SCAN in VASP, lined up by the atoms' potentials in each slab's middle, and followed to the interface along any field there.", "check_against_measurements": {"summary": "The valence offsets were compared with published measurements on 103 pairs, whatever face was measured, and the conduction offsets on 40, many of them derived from measured gaps. They were 0.91 and 0.93 eV off (root mean square). Half of the valence offsets were within 0.38 eV, but 19 missed by over 1 eV, and the worst by 3.9 eV. Sorted afterwards, those with a face that is said to be made neutral by a partly filled plane, or with a warning of a field, did no better than predicting no change, and those with a gap of over 6 eV were about 1.2 eV off. The work and the dipole are unchecked. About a fifth of the library was added after this comparison: most of its magnets, ordered alloys and semimetals, every crystal of over 24 atoms, and those with Pr, Nd or a noble gas.", "properties": {"valence offset": {"bar": "missed, with a mean error in a change of 0.92 eV, against a bar of 0.35 and 1.76 for predicting no change", "least_change_taken_as_resolved": "0.95 eV"}, "conduction offset": {"bar": "missed, with a mean error in a change of 0.70 eV, against a bar of 0.35 and 1.42 for predicting no change", "least_change_taken_as_resolved": "0.95 eV"}}}, "known_limit": "Our DFT code often warns that a k-mesh, which is shifted off Γ, lacks the crystal's symmetry. For 107 bulk crystals with that warning, the HSE06 gaps were within 0.1 eV of VASP's. Its effect on the slabs is untested.", "warnings": ["Nothing tests how far the two crystals would react in time, or whether this interface could be grown. Other faces, endings or oxygen contents can give very different values."], "substrate": {"formula": "RbBr", "space_group": "Fm-3m", "lattice_lengths_A": [6.857, 6.857, 6.857], "face": "(110)", "cells_in_the_ending": 1, "outer_planes_before_relaxing": "RbBr, RbBr at 2.4 Å", "on_the_relaxed_bare_face": "each element's outermost atom lies at a depth of 0.0 Å for Br and 0.0 Å for Rb", "hse06_gap_eV": 5.36, "r2scan_rvv10_gap_without_spin_orbit_coupling_eV": 4.85, "spin_orbit_coupling_included": true, "bare_ionisation_energy_eV": 6.43, "bare_electron_affinity_eV": 1.07}, "film": {"formula": "Rb2Te", "space_group": "Fm-3m", "lattice_lengths_A": [8.488, 8.488, 8.488], "face": "(110)", "cells_in_the_ending": 1, "outer_planes_before_relaxing": "Rb₂Te, Rb₂Te at 3.0 Å", "on_the_relaxed_bare_face": "each element's outermost atom lies at a depth of 0.0 Å for Rb and 0.1 Å for Te", "note": "The lattice lengths are the unstrained crystal's, and the bare levels the strained film's.", "hse06_gap_eV": 2.52, "r2scan_rvv10_gap_without_spin_orbit_coupling_eV": 2.21, "spin_orbit_coupling_included": true, "bare_ionisation_energy_eV": 4.16, "bare_electron_affinity_eV": 1.64}, "fit": "2 cells of Rb₂Te(110) on 3 of RbBr(110), with [001] along [1-1-2], in 99.7 Å² and 84 atoms; the film is strained by −1.1% and −1.1% in the plane and +1.1% along its normal", "values": {"valence_offset_eV": 2.33, "conduction_offset_eV": -0.51, "work_of_separation_J_per_m2": 0.27, "shortest_distance_across_A": 3.36, "interface_dipole_eV": 0.06, "alignment": "straddling (type I), with the lower conduction edge in Rb₂Te and the higher valence edge in Rb₂Te"}, "standard_errors": {}, "definitions": {"valence_offset_eV": "The film's valence edge less the substrate's.", "conduction_offset_eV": "The film's conduction edge less the substrate's.", "work_of_separation_J_per_m2": "The energy to part the interface into two relaxed slabs, with the film still strained.", "shortest_distance_across_A": "The shortest distance between an atom of the substrate and one of the film.", "interface_dipole_eV": "How far joining raises the film's levels against the substrate's, from where a common vacuum level puts them."}, "search": ["the learned potential PET-MAD, with D3's dispersion, relaxed 32 placings, and has a work of separation of 0.31 J/m² for this one", "RbBr ends, before relaxing and in one cell of its face, in RbBr, RbBr at 2.4 Å", "Rb₂Te ends, before relaxing and in one cell of its face, in Rb₂Te, Rb₂Te at 3.0 Å"], "other_endings": [], "bonding": "shortest distance across 3.36 Å (Rb–Br, the film's atom first); contacts within 1.17 times their covalent radii and 0.7 Å of both atoms' shortest: Rb–Br 5.0 per nm² at 3.36–3.62 Å, Te–Rb 4.0 per nm² at 3.61–4.09 Å, Rb–Rb 4.0 per nm² at 3.74–4.01 Å", "structure": {"cell_A": [[4.848, 6.857, 0.0], [-9.697, 6.857, 0.0], [0.0, 0.0, 48.0]], "symbols": "Rb Br Rb Br Rb Br Rb Br Rb Br Rb Br Rb Br Rb Br Rb Br Rb Br Rb Br Rb Br Rb Br Rb Br Rb Br Rb Br Rb Br Rb Br Rb Br Rb Br Rb Br Rb Br Rb Br Rb Br Rb Rb Te Rb Rb Te Rb Rb Te Rb Rb Te Rb Rb Te Rb Rb Te Rb Rb Te Rb Rb Te Rb Rb Te Rb Rb Te Rb Rb Te Rb Rb Te", "substrate_atoms": 48, "positions_from_the_learned_potential_A": [[-2.43, 10.28, 6.6], [-7.26, 6.85, 6.59], [-9.69, 6.86, 8.92], [-4.85, 10.29, 8.91], [-2.42, 10.28, 11.38], [-2.42, 6.86, 11.38], [-4.85, 6.86, 13.8], [-4.85, 10.28, 13.8], [-2.42, 10.28, 16.23], [-7.27, 6.86, 16.23], [-4.85, 6.86, 18.65], [-4.85, 10.28, 18.65], [-2.48, 10.29, 21.05], [-2.51, 6.85, 21.04], [-4.85, 6.84, 23.49], [-4.78, 10.48, 23.62], [2.42, 3.42, 6.6], [2.44, 6.85, 6.59], [0.01, 6.86, 8.92], [-0.0, 3.43, 8.91], [-7.27, 10.28, 11.38], [-7.27, 6.86, 11.38], [0.0, 0.0, 13.8], [0.0, 3.43, 13.8], [2.42, 3.43, 16.23], [2.42, 6.86, 16.23], [0.0, 0.0, 18.65], [0.0, 3.43, 18.65], [-7.18, 10.32, 21.07], [-7.16, 6.87, 21.0], [-9.19, 6.94, 23.53], [0.09, 3.4, 23.31], [-2.43, 3.42, 6.6], [-2.41, 6.85, 6.59], [-4.84, 6.86, 8.92], [-4.85, 3.43, 8.91], [-2.42, 3.43, 11.38], [2.42, 6.86, 11.38], [0.0, 6.86, 13.8], [0.0, 10.28, 13.8], [-2.42, 3.43, 16.23], [-2.42, 6.86, 16.23], [0.0, 6.86, 18.65], [0.0, 10.28, 18.65], [-2.53, 3.4, 21.22], [2.47, 6.85, 21.43], [-0.38, 6.77, 23.56], [-0.32, 10.15, 23.57], [-8.33, 6.61, 41.41], [-5.78, 10.22, 41.41], [2.64, 6.7, 41.29], [1.44, 5.0, 38.36], [-1.0, 1.55, 38.36], [-7.06, 8.42, 38.48], [-8.25, 6.72, 35.38], [-5.85, 10.12, 35.38], [2.64, 6.7, 35.38], [1.44, 5.0, 32.35], [-1.0, 1.54, 32.34], [-7.05, 8.42, 32.35], [-8.33, 6.63, 29.38], [-5.93, 10.04, 29.32], [2.66, 6.71, 29.14], [2.19, 4.58, 25.76], [-1.0, 2.2, 26.4], [-7.13, 8.03, 26.4], [-3.49, 3.18, 41.41], [-0.93, 6.79, 41.41], [-2.21, 10.13, 41.29], [-3.41, 8.42, 38.36], [-5.85, 4.98, 38.36], [-2.21, 4.99, 38.48], [-3.41, 3.29, 35.38], [-1.0, 6.69, 35.38], [-2.21, 10.13, 35.38], [-3.41, 8.43, 32.35], [-5.85, 4.97, 32.34], [-2.21, 4.99, 32.35], [-3.38, 3.39, 29.32], [-0.91, 6.77, 29.33], [-2.23, 10.14, 29.46], [-3.53, 8.79, 26.39], [-5.7, 4.8, 26.52], [-2.25, 5.52, 26.38]], "relaxed_positions_A": [[-2.43, 10.28, 6.6], [-7.26, 6.85, 6.59], [-9.69, 6.86, 8.92], [-4.85, 10.29, 8.91], [-2.42, 10.28, 11.38], [-2.42, 6.86, 11.38], [-4.85, 6.86, 13.8], [-4.85, 10.28, 13.8], [-2.42, 10.28, 16.23], [-7.27, 6.86, 16.23], [-4.85, 6.86, 18.65], [-4.85, 10.28, 18.65], [-2.48, 10.29, 21.05], [-2.5, 6.85, 21.02], [-4.85, 6.83, 23.48], [-4.78, 10.47, 23.59], [2.42, 3.42, 6.6], [2.44, 6.85, 6.59], [0.01, 6.86, 8.92], [-0.0, 3.43, 8.91], [-7.27, 10.28, 11.38], [-7.27, 6.86, 11.38], [0.0, 0.0, 13.8], [0.0, 3.43, 13.8], [2.42, 3.43, 16.23], [2.42, 6.86, 16.23], [0.0, 0.0, 18.65], [0.0, 3.43, 18.65], [-7.19, 10.31, 21.08], [-7.17, 6.86, 20.98], [-9.22, 6.95, 23.5], [0.08, 3.41, 23.32], [-2.43, 3.42, 6.6], [-2.41, 6.85, 6.59], [-4.84, 6.86, 8.92], [-4.85, 3.43, 8.91], [-2.42, 3.43, 11.38], [2.42, 6.86, 11.38], [0.0, 6.86, 13.8], [0.0, 10.28, 13.8], [-2.42, 3.43, 16.23], [-2.42, 6.86, 16.23], [0.0, 6.86, 18.65], [0.0, 10.28, 18.65], [-2.53, 3.4, 21.22], [2.47, 6.85, 21.38], [-0.35, 6.78, 23.53], [-0.31, 10.16, 23.55], [-8.34, 6.61, 41.43], [-5.78, 10.22, 41.43], [2.63, 6.71, 41.3], [1.43, 5.0, 38.37], [-1.0, 1.55, 38.38], [-7.06, 8.42, 38.5], [-8.26, 6.72, 35.39], [-5.86, 10.12, 35.39], [2.64, 6.71, 35.39], [1.44, 5.01, 32.36], [-1.01, 1.55, 32.36], [-7.06, 8.42, 32.36], [-8.32, 6.63, 29.41], [-5.94, 10.04, 29.33], [2.67, 6.72, 29.09], [2.18, 4.59, 25.75], [-1.01, 2.21, 26.39], [-7.14, 8.02, 26.37], [-3.49, 3.18, 41.43], [-0.94, 6.79, 41.43], [-2.21, 10.13, 41.3], [-3.41, 8.43, 38.37], [-5.85, 4.98, 38.38], [-2.22, 4.99, 38.5], [-3.41, 3.29, 35.39], [-1.01, 6.69, 35.39], [-2.21, 10.14, 35.39], [-3.41, 8.44, 32.36], [-5.86, 4.98, 32.36], [-2.21, 4.99, 32.36], [-3.39, 3.4, 29.33], [-0.91, 6.77, 29.34], [-2.23, 10.13, 29.44], [-3.54, 8.82, 26.37], [-5.7, 4.79, 26.51], [-2.24, 5.53, 26.35]], "largest_force_eV_per_A": 0.029}, "run_times": ["structure search with the learned potential PET-MAD and D3 (84 atoms): 151 s on 16 vCPUs (AMD EPYC).", "r²SCAN+rVV10 potentials and edges of a bulk crystal in our DFT code, 2 runs (2 to 3 atoms): 4 s each on 16 vCPUs (AMD EPYC).", "HSE06 band edges of a bulk crystal in our DFT code, 2 runs (2 to 3 atoms): 5 s each on 16 vCPUs (AMD EPYC).", "r²SCAN+rVV10 relaxation of a slab in our DFT code, 3 runs (36 to 84 atoms): 31 to 200 s each on 16 vCPUs (AMD EPYC, Intel Xeon).", "r²SCAN+rVV10 single point of a slab in our DFT code, 3 runs (36 to 84 atoms): 24 to 76 s each on 16 vCPUs (AMD EPYC, Intel Xeon)."]}